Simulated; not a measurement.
{"formula": "Ac3Si2O7Cl3", "space_group": "P2_1", "property": "orbital make-up of the electronic states", "method": {"name": "r²SCAN, with Löwdin's projections of the states", "program": "our DFT code", "known_error": "In our tests on 61 crystals, our DFT code and VASP agreed within 0.05 eV on a centre and 1 point on a share nine times in ten, but another choice of orbitals often changes a share by 10 to 60% of itself, and typically moves a centre by 0.1 eV, or by 0.3 for an early metal's d and 0.7 for a metal's p."}, "notes": ["Our DFT code projects the states on free atoms' orbitals, made orthogonal by Löwdin's method, and our own script averages over energy, so counts and shares are approximate.", "A shell's centre is the mean energy of the middle 80% of its filled states, over all its element's atoms, and its marks are the means around their 10% and 90% points. Its count includes its share of the bonds, so a formally empty shell has one too.", "What a shell has below the lowest energy that is counted, as in the 2s bands of N, O and F, is left out, so its count can be short.", "Energies are from the valence-band top, and states are counted down to −12 eV. A shell may have gaps between its marks, so its centre is a mean and needn't be a level. Weight in a distant band can pull a mark far out, and the centre too.", "The shares of the highest filled and the lowest empty state are means over any states that are degenerate with them. Those within 0.3 eV can differ, since a flatter band nearby can outweigh that state.", "The d shell of Ac is wide enough to take in part of the neighbours' states, so its weight in the filled states can be too high.", "The f shell of Ac is empty in the free atom, so its count is mixed in from other states, and its weight in the filled states depends much on the projection.", "r²SCAN puts the empty f levels of Ac too low, so their share of the lowest empty states can be too high.", "The values leave out spin–orbit coupling.", "The remaining notes are on the crystal's structure and ground state.", "The gap in r²SCAN is typically 20 to 30% too narrow, by our tests."], "caution": "Some of these results are doubtful; see the notes after them.", "structure": {"cell": {"a": 5.5, "b": 12.43, "c": 8.129, "beta": 108.95}, "sites": [["Ac", "2a", 0.0097, 0, 0.4227], ["Ac", "2a", 0.2747, 0.027, 0.973], ["Ac", "2a", 0.4223, 0.7443, 0.3009], ["Si", "2a", 0.2237, 0.3415, 0.9334], ["Si", "2a", 0.3976, 0.4512, 0.311], ["O", "2a", 0.0739, 0.8826, 0.137], ["O", "2a", 0.1191, 0.4989, 0.3033], ["O", "2a", 0.2595, 0.2163, 0.9024], ["O", "2a", 0.3707, 0.3804, 0.1342], ["O", "2a", 0.3737, 0.4043, 0.8162], ["O", "2a", 0.403, 0.0478, 0.6991], ["O", "2a", 0.4545, 0.889, 0.5113], ["Cl", "2a", 0.0128, 0.2521, 0.495], ["Cl", "2a", 0.1699, 0.6305, 0.9348], ["Cl", "2a", 0.4552, 0.1201, 0.3406]], "relaxed_in": "r²SCAN", "starting_structure": "a guess, made by putting other elements into another crystal's structure, and relaxing or resizing it with learned potentials"}, "values": {"filled_shells": {"Ac 6d": {"electrons_per_atom": 1.1, "centre_eV": -2.29, "lower_mark_eV": -4.2, "upper_mark_eV": -0.8}, "Ac 5f": {"electrons_per_atom": 0.4, "centre_eV": -1.75, "lower_mark_eV": -4.0, "upper_mark_eV": -0.4}, "Si 3p": {"electrons_per_atom": 0.9, "centre_eV": -3.72, "lower_mark_eV": -6.1, "upper_mark_eV": -2.0}, "O 2p": {"electrons_per_atom": 5.0, "centre_eV": -2.05, "lower_mark_eV": -4.8, "upper_mark_eV": -0.4}, "Cl 3p": {"electrons_per_atom": 5.3, "centre_eV": -1.37, "lower_mark_eV": -2.6, "upper_mark_eV": -0.4}}, "shares_within_0.3_eV_of_the_valence_band_top_percent": {"O 2p": 64, "Cl 3p": 30, "Ac 5f": 2, "Ac 6d": 1, "the rest": 2}, "shares_within_0.3_eV_of_the_conduction_band_bottom_percent": {"Ac 6d": 22, "Ac 5f": 6, "O 2p": 3, "Si 3p": 2, "Cl 3p": 1, "the rest": 66}, "shares_of_the_highest_filled_state_percent": {"O 2p": 65, "Cl 3p": 31, "Ac 5f": 1, "Ac 6d": 1, "the rest": 2}, "shares_of_the_lowest_empty_state_percent": {"Ac 6d": 11, "Ac 5f": 5, "Si 3p": 2, "O 2p": 1, "the rest": 81}}, "ground_state": {"method": "r²SCAN", "program": "our DFT code", "energy_above_hull_meV_per_atom": 0, "magnetic_order": "none"}, "notes_on_the_results": {"notes": ["The rest of the states lies in shells that aren't named, such as most elements' outer s, or in no orbital, as between the atoms. At the conduction-band bottom it is so large that the named shells are a poor description. Most metals' empty p shells aren't projected on, so their neighbours' counts and shares take in part of that weight."]}, "run_times": {"this_property": ["Our DFT code, r²SCAN single point with density of states (30 atoms, 60 k-points, 440-point k-mesh for the density of states): 9.1 min on 16 vCPUs (Intel Xeon)."]}}